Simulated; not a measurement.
{"material": "P-62m Pd₂Si(0001) on P6₃/mmc InGaO₃(0001)", "family": "metals on semiconductors and insulators", "design": {"substrate": "InGaO3", "film": "Pd2Si", "fit": 1}, "method": "One abrupt interface between two stoichiometric slabs in vacuum, at 0 K, with the film strained to the substrate. Indices are on the axes of each space group's standard setting. Each crystal was relaxed beforehand in r²SCAN+rVV10 in VASP. The learned potential PET-MAD ranked its faces and endings, and with D3 chose the arrangement, and but for magnetic metals and some other magnets set the film's thinning and inner displacements and each slab's far face, which DFT holds as they are. r²SCAN+rVV10 in our DFT code (PAW, 480 eV, dipole correction) relaxed up to 6 Å on each side of the interface, and the same atoms of each slab alone, for up to three pairs of endings. The values are those of the pair with the highest work of separation less the cost of its two cuts, which is the potential's less what the bare slabs gain in DFT. Band edges are those of the unstrained bulk crystals in HSE06, plus any spin–orbit shift from r²SCAN in VASP, lined up by the atoms' potentials in each slab's middle, and followed to the interface along any field there.", "check_against_measurements": {"summary": "The barriers were compared with published measurements on 249 pairs, whatever face was measured and with a pair's two barriers related by its measured gap, and were 0.45 eV off for electrons and 0.53 for holes (root mean square), with the largest misses on wide gaps. Their differences between two substrates under one metal beat predicting none, though for electrons only narrowly without the gaps of over 5 eV, but those between two metals on one substrate didn't: they were 0.44 eV off against 0.38, though 70% of those measured at 0.2 eV or more had the right sign. The works were compared with those of 62 pairs, mostly from liquid drops on ceramics or glass and then raised by 28% (the median by which the solid metals' calculated surface energies exceed their liquids' measured surface tensions), and were 0.76 J/m² too high on average, most of all on nitrides, SiC and diamond, and their differences were worse than predicting none (1.04 against 0.54 J/m²). The dipole is unchecked. Where two metals' barriers were calculated to differ by 0.65 eV or more, the measured difference was typically a third of that, so a ranking of metals is the calculation's, and may not hold in real contacts. The 25 electron barriers that were calculated at 0.6 eV or less, with 1.5 eV or more for holes, were 0.5 eV too low on average. About a fifth of the library was added after this comparison: most of its magnets, ordered alloys and semimetals, every crystal of over 24 atoms, and those with Pr, Nd or a noble gas. Eleven electron barriers with those metals, seven of them Cr's, were then 0.77 eV off, or 0.43 without Cr on BN, which was 2.2 eV too low. Three more were stopped unfinished.", "properties": {"electron barrier": {"bar": "missed, with an error in a change of substrate of 0.63 eV, against a bar of 0.40 and 1.31 for predicting no change", "least_change_taken_as_resolved": "0.65 eV"}, "hole barrier": {"bar": "missed, with an error in a change of substrate of 0.80 eV, against a bar of 0.40 and 1.71 for predicting no change", "least_change_taken_as_resolved": "0.8 eV"}}, "failed": {"a barrier's change between two metals on one substrate": "an error of 0.44 eV, against a bar of 0.40 and 0.38 for predicting no change", "work of separation": "an error in a change of 1.04 J/m², against a bar of 0.45 and 0.54 for predicting no change"}}, "known_limit": "Against measurements of liquid metals on crystals with a gap, this method's works of separation did worse than predicting no change. They are those of ideal, clean faces, and can be many times the measured ones, above all on diamond, SiC and nitrides.", "warnings": ["Nothing tests how far the two crystals would react in time, or whether this interface could be grown. Other faces, endings or oxygen contents can give very different values."], "caution": "Some of these results are doubtful; see the notes after them.", "substrate": {"formula": "InGaO3", "space_group": "P6_3/mmc", "lattice_lengths_A": [3.322, 3.322, 12.027], "face": "(0001)", "cells_in_the_ending": 2, "outer_planes_before_relaxing": "GaO, O₂ at 2.0 Å", "on_the_relaxed_bare_face": "each element's outermost atom lies at a depth of 0.0 Å for O, 0.7 Å for Ga and 3.5 Å for In", "hse06_gap_eV": 3.3, "r2scan_rvv10_gap_without_spin_orbit_coupling_eV": 2.19, "spin_orbit_coupling_included": true, "bare_ionisation_energy_eV": 8.01, "bare_electron_affinity_eV": 4.71}, "film": {"formula": "Pd2Si", "space_group": "P-62m", "lattice_lengths_A": [6.466, 6.466, 3.492], "face": "(0001)", "cells_in_the_ending": 1, "outer_planes_before_relaxing": "Pd₃Si₂, Pd₃Si at 1.7 Å", "on_the_relaxed_bare_face": "each element's outermost atom lies at a depth of 0.0 Å for Pd and 0.3 Å for Si", "note": "The lattice lengths are the unstrained crystal's, and the bare levels the strained film's.", "bare_work_function_eV": 4.5}, "fit": "1 cell of Pd₂Si(0001) on 4 of InGaO₃(0001), with [11-20] along [11-20], in 38.2 Å² and 96 atoms; the film is strained by +2.7% and +2.7% in the plane and −5.2% along its normal", "values": {"electron_barrier_eV": -0.01, "hole_barrier_eV": 3.31, "work_of_separation_J_per_m2": 1.68, "shortest_distance_across_A": 1.65, "interface_dipole_eV": -0.19}, "standard_errors": {"electron_barrier_eV": 0.2, "hole_barrier_eV": 0.2, "interface_dipole_eV": 0.2}, "definitions": {"electron_barrier_eV": "The substrate's conduction edge less the Fermi level.", "hole_barrier_eV": "The Fermi level less the substrate's valence edge.", "work_of_separation_J_per_m2": "The energy to part the interface into two relaxed slabs, with the film still strained.", "shortest_distance_across_A": "The shortest distance between an atom of the substrate and one of the film.", "interface_dipole_eV": "How far joining raises the film's levels against the substrate's, from where a common vacuum level puts them.", "standard_errors": "Rough allowances for tied endings, a field in a slab, charge in r²SCAN's bands or a semimetal's gap on the k-mesh. They aren't statistical, and leave out the method's own error."}, "search": ["the learned potential PET-MAD, with D3's dispersion, relaxed 32 placings of 2 pairs of endings, and has a work of separation of 1.93 J/m² for this one", "InGaO₃(0001) is made neutral by a partly filled outer plane, and ends, before relaxing and in 2 cells of its face, in GaO, O₂ at 2.0 Å", "Pd₂Si ends, before relaxing and in one cell of its face, in Pd₃Si₂, Pd₃Si at 1.7 Å"], "other_endings": ["in the same DFT with Pd₂Si ending in Pd₃Si, Pd₃Si₂ at 1.7 Å, which ranks 0.21 J/m² behind: electron barrier −0.08 eV, hole barrier 3.38 eV, dipole +0.05 eV and work of separation 1.48 J/m², with a bare work function of 4.68 eV for Pd₂Si and Si–O nearest across (its joined cell's furthest atom, of Ga, moved 1.79 Å; less sure, for charge in r²SCAN's own bands, a negative barrier, a rearranged joined cell and the start of a reaction or of mixing)"], "bonding": "shortest distance across 1.65 Å (Si–O, the film's atom first); contacts within 1.17 times their covalent radii and 0.7 Å of both atoms' shortest: Si–O 5.2 per nm² at 1.65–1.71 Å, Pd–Ga 7.8 per nm² at 2.50–2.83 Å", "structure": {"cell_A": [[-6.643, 0.0, 0.0], [3.322, -5.753, 0.0], [0.0, 0.0, 44.8]], "symbols": "Ga O O O In In O O Ga O Ga O O O In In O O Ga O Ga O O O In In O O O Ga Ga O O O In In O O Ga O Ga O O O In In O O Ga O Ga O O O In In O O O Ga Pd Pd Pd Si Pd Pd Pd Si Si Pd Pd Pd Si Pd Pd Pd Si Si Pd Pd Pd Si Pd Pd Pd Si Si Pd Pd Pd Si Pd Pd Pd Si Si", "substrate_atoms": 60, "positions_from_the_learned_potential_A": [[-1.29, -4.58, 7.22], [-2.06, -3.11, 6.52], [-0.04, -1.94, 9.09], [-1.62, -4.77, 9.0], [1.62, -2.9, 10.04], [-1.63, -2.86, 10.2], [-1.67, -0.96, 11.21], [-3.31, -3.83, 11.13], [-1.66, -0.96, 13.12], [1.66, -2.88, 13.12], [-3.32, -3.84, 13.12], [-1.66, -2.88, 13.12], [-1.66, -0.96, 15.08], [-3.32, -3.84, 15.08], [1.66, -2.88, 16.13], [-1.66, -2.88, 16.13], [-0.0, -1.92, 17.18], [-1.66, -4.79, 17.18], [-0.0, -1.92, 19.14], [1.66, -2.88, 19.14], [-1.66, -4.79, 19.14], [-1.66, -2.88, 19.14], [0.03, -1.93, 21.04], [-1.61, -4.86, 21.09], [1.64, -2.89, 22.23], [-1.63, -2.89, 21.98], [-1.56, -1.04, 23.21], [-3.2, -3.83, 23.17], [-4.15, -2.51, 25.45], [-2.72, -3.7, 24.96], [-2.95, -1.71, 7.22], [-3.72, -0.23, 6.52], [1.62, -4.82, 9.09], [-3.28, -1.89, 9.0], [-0.04, -0.02, 10.04], [0.03, -5.73, 10.2], [-0.01, -3.84, 11.21], [-4.97, -0.95, 11.13], [-0.0, -3.84, 13.12], [0.0, 0.0, 13.12], [-4.98, -0.96, 13.12], [-3.32, 0.0, 13.12], [-0.0, -3.84, 15.08], [-4.98, -0.96, 15.08], [0.0, 0.0, 16.13], [-3.32, 0.0, 16.13], [1.66, -4.79, 17.18], [-3.32, -1.92, 17.18], [1.66, -4.79, 19.14], [0.0, 0.0, 19.14], [-3.32, -1.92, 19.14], [-3.32, 0.0, 19.14], [1.65, -4.78, 21.13], [-3.38, -1.85, 21.19], [-3.32, -5.75, 21.97], [0.02, -5.73, 22.3], [-0.05, -3.81, 23.21], [-5.39, -1.08, 23.38], [3.11, -5.45, 25.4], [-0.24, -1.52, 24.54], [-3.02, -3.86, 38.19], [0.71, -1.71, 38.19], [-2.61, -0.25, 38.19], [-0.53, -3.86, 38.28], [1.3, -3.86, 36.63], [-1.44, -5.45, 36.64], [-1.45, -2.27, 36.63], [-3.85, -1.94, 36.84], [-0.53, -0.02, 36.83], [-3.12, -3.86, 34.99], [0.77, -1.61, 34.99], [-2.56, -0.35, 34.99], [-0.53, -3.86, 35.03], [1.25, -3.86, 33.38], [-1.42, -5.4, 33.38], [-1.42, -2.32, 33.38], [-3.85, -1.94, 33.38], [-0.53, -0.02, 33.38], [-3.13, -3.87, 31.72], [0.76, -1.6, 31.72], [-2.55, -0.36, 31.72], [-0.53, -3.86, 31.72], [1.23, -3.87, 30.05], [-1.41, -5.4, 30.07], [-1.41, -2.31, 30.09], [-3.86, -1.94, 30.16], [-0.53, -0.01, 30.15], [-3.13, -3.75, 28.43], [0.71, -1.55, 28.41], [-2.56, -0.45, 28.37], [-0.57, -3.85, 28.4], [1.14, -3.89, 26.86], [-1.39, -5.34, 26.81], [-1.34, -2.4, 26.6], [-3.92, -1.92, 26.97], [2.75, -5.74, 27.02]], "relaxed_positions_A": [[-1.29, -4.58, 7.22], [-2.06, -3.11, 6.52], [-0.04, -1.94, 9.09], [-1.62, -4.77, 9.0], [1.62, -2.9, 10.04], [-1.63, -2.86, 10.2], [-1.67, -0.96, 11.21], [-3.31, -3.83, 11.13], [-1.66, -0.96, 13.12], [1.66, -2.88, 13.12], [-3.32, -3.84, 13.12], [-1.66, -2.88, 13.12], [-1.66, -0.96, 15.08], [-3.32, -3.84, 15.08], [1.66, -2.88, 16.13], [-1.66, -2.88, 16.13], [0.0, -1.92, 17.18], [-1.66, -4.79, 17.18], [0.0, -1.92, 19.14], [1.66, -2.88, 19.14], [-1.66, -4.79, 19.14], [-1.66, -2.88, 19.14], [0.03, -1.93, 21.03], [-1.61, -4.85, 21.08], [1.65, -2.89, 22.22], [-1.62, -2.89, 22.0], [-1.54, -1.04, 23.21], [-3.2, -3.82, 23.17], [-4.21, -2.5, 25.45], [-2.76, -3.67, 24.98], [-2.95, -1.71, 7.22], [-3.72, -0.23, 6.52], [1.62, -4.82, 9.09], [-3.28, -1.89, 9.0], [-0.04, -0.02, 10.04], [0.03, -5.73, 10.2], [-0.01, -3.84, 11.21], [-4.97, -0.95, 11.13], [0.0, -3.84, 13.12], [0.0, 0.0, 13.12], [-4.98, -0.96, 13.12], [-3.32, 0.0, 13.12], [0.0, -3.84, 15.08], [-4.98, -0.96, 15.08], [0.0, 0.0, 16.13], [-3.32, 0.0, 16.13], [1.66, -4.79, 17.18], [-3.32, -1.92, 17.18], [1.66, -4.79, 19.14], [0.0, 0.0, 19.14], [-3.32, -1.92, 19.14], [-3.32, 0.0, 19.14], [1.64, -4.79, 21.11], [-3.37, -1.86, 21.16], [-3.32, -5.74, 21.98], [0.02, -5.75, 22.33], [-0.03, -3.81, 23.19], [-5.35, -1.06, 23.36], [3.13, -5.44, 25.39], [-0.2, -1.52, 24.57], [-3.04, -3.86, 38.24], [0.68, -1.71, 38.24], [-2.63, -0.25, 38.24], [-0.56, -3.86, 38.33], [1.27, -3.86, 36.68], [-1.47, -5.45, 36.69], [-1.47, -2.27, 36.68], [-3.88, -1.94, 36.89], [-0.56, -0.02, 36.88], [-3.15, -3.86, 35.04], [0.74, -1.61, 35.04], [-2.58, -0.35, 35.04], [-0.56, -3.86, 35.08], [1.23, -3.86, 33.43], [-1.45, -5.4, 33.43], [-1.45, -2.31, 33.43], [-3.88, -1.94, 33.43], [-0.56, -0.02, 33.43], [-3.16, -3.86, 31.77], [0.74, -1.6, 31.77], [-2.57, -0.35, 31.77], [-0.56, -3.86, 31.77], [1.2, -3.88, 30.09], [-1.43, -5.39, 30.11], [-1.45, -2.31, 30.12], [-3.89, -1.94, 30.2], [-0.55, -0.01, 30.19], [-3.16, -3.77, 28.44], [0.7, -1.57, 28.44], [-2.59, -0.42, 28.37], [-0.59, -3.84, 28.42], [1.1, -3.88, 26.85], [-1.43, -5.34, 26.83], [-1.36, -2.37, 26.61], [-3.93, -1.91, 26.97], [2.72, -5.75, 27.02]], "largest_force_eV_per_A": 0.016}, "notes_on_the_results": {"warnings": ["InGaO₃'s bare levels, and so the dipole, are those of its partly filled plane, and may be far from a real surface's. So may the line-up, where the crystals hardly bond.", "The Fermi level has reached r²SCAN's own conduction band, whose carriers hold it back, so the barriers are less sure. The edges are read just behind the relaxed atoms.", "A negative barrier's size isn't reliable, since the edges were corrected after the charge had settled, and the k-mesh misses the band's extremum. It means that there is little or no barrier, and that the other is about the gap.", "The joined cell has rearranged, moving an atom of Ga in InGaO₃ by 2.0 Å, and another search could end elsewhere.", "The crystals have begun to react or mix, and the values include that. These atoms have lost at least half of their shortest bonds to their own crystal, and are bonded to the other: 1 O of InGaO₃ (from Ga to Si)."]}, "run_times": ["structure search with the learned potential PET-MAD and D3 (96 atoms): 274 s on 16 vCPUs (AMD EPYC).", "r²SCAN+rVV10 potentials and edges of a bulk crystal in our DFT code (10 atoms): 6 s on 16 vCPUs (AMD EPYC).", "HSE06 band edges of a bulk crystal in our DFT code (10 atoms): 8 s on 16 vCPUs (AMD EPYC).", "r²SCAN+rVV10 relaxation of a slab in our DFT code, 5 runs (36 to 96 atoms): 51 to 356 s each on 16 vCPUs (AMD EPYC, Intel Xeon).", "r²SCAN+rVV10 single point of a slab in our DFT code, 5 runs (36 to 96 atoms): 59 to 330 s each on 16 vCPUs (AMD EPYC, Intel Xeon)."]}